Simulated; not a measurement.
{"series": "The (110) films of Rh (fcc), with N on the upper face", "what_changes": "the thickness", "about": "These values are gathered from the members' own records, and the series may have further members that aren't given here. A pair of members is compared in the methods that have both. The methods disagree on it if two put it in opposite orders, each by more than any stated margin, and it's otherwise too close to tell if one is within that margin. Signs are counted likewise. A percentage is null where the mean size is within the margin. Agreement between methods doesn't show that they're right.", "quantities": [{"quantity": "the ballistic conductance per area along [1-10], in 1/(fΩ m²)", "methods_and_checks": ["Plane-wave DFT in VASP, for perfect, free-standing cuts through the crystal, relaxed in r²SCAN, and scaled to each other method's lattice. The cover has one atom in each repeat of the bare film, or 9.8 per nm². It's perfectly ordered, so it changes the bands but scatters nothing. Its atoms lie 2.7 Å apart, in rows that are 3.8 Å apart and run at 0° to [1-10] and 90° to [001]. Sizes are nominal. The ballistic conductance counts the open channels at 300 K, and isn't a resistivity. It hasn't been checked against measurements."], "members": [{"member": "0.67 nm, of Rh5N", "note": "It has moments in r²SCAN, unlike the bulk in these runs. r²SCAN tends to overestimate a metal's moments, so they may be too large or spurious. The methods differ by over half on the largest moment, which is part of their spread.", "r²SCAN": 1.33, "PBEsol": 1.37, "RPBE": 1.3}, {"member": "1.21 nm, of Rh9N", "note": "It has moments in r²SCAN, unlike the bulk in these runs. r²SCAN tends to overestimate a metal's moments, so they may be too large or spurious. The methods differ by over half on the largest moment, which is part of their spread.", "r²SCAN": 1.46, "PBEsol": 1.5, "RPBE": 1.44}], "agreement": {"margin": 0.07, "all methods": {"on_each_member's_sign": {"agree": 2, "disagree": 0}, "on_each_pair's_order": {"agree": 1, "disagree": 0}}, "PBEsol against r²SCAN": {"on_each_member's_sign": {"agree": 2, "disagree": 0}, "on_each_pair's_order": {"agree": 1, "disagree": 0}, "mean_difference": 0.04, "mean_absolute_difference_as_percent_of_the_mean_size": 2.9, "mean_absolute_difference_in_changes_between_members_as_percent_of_their_mean_size": 0.0}, "RPBE against r²SCAN": {"on_each_member's_sign": {"agree": 2, "disagree": 0}, "on_each_pair's_order": {"agree": 1, "disagree": 0}, "mean_difference": -0.025, "mean_absolute_difference_as_percent_of_the_mean_size": 1.8, "mean_absolute_difference_in_changes_between_members_as_percent_of_their_mean_size": 7.7}}}, {"quantity": "the ballistic conductance per area along [001], in 1/(fΩ m²)", "methods_and_checks": ["Plane-wave DFT in VASP, for perfect, free-standing cuts through the crystal, relaxed in r²SCAN, and scaled to each other method's lattice. The cover has one atom in each repeat of the bare film, or 9.8 per nm². It's perfectly ordered, so it changes the bands but scatters nothing. Its atoms lie 2.7 Å apart, in rows that are 3.8 Å apart and run at 0° to [1-10] and 90° to [001]. Sizes are nominal. The ballistic conductance counts the open channels at 300 K, and isn't a resistivity. It hasn't been checked against measurements."], "members": [{"member": "0.67 nm, of Rh5N", "note": "It has moments in r²SCAN, unlike the bulk in these runs. r²SCAN tends to overestimate a metal's moments, so they may be too large or spurious. The methods differ by over half on the largest moment, which is part of their spread.", "r²SCAN": 1.09, "PBEsol": 1.27, "RPBE": 1.22}, {"member": "1.21 nm, of Rh9N", "note": "It has moments in r²SCAN, unlike the bulk in these runs. r²SCAN tends to overestimate a metal's moments, so they may be too large or spurious. The methods differ by over half on the largest moment, which is part of their spread.", "r²SCAN": 1.06, "PBEsol": 1.12, "RPBE": 1.1}], "agreement": {"margin": 0.07, "all methods": {"on_each_member's_sign": {"agree": 2, "disagree": 0}, "on_each_pair's_order": {"agree": 0, "disagree": 0, "too_close_to_tell": 1}}, "PBEsol against r²SCAN": {"on_each_member's_sign": {"agree": 2, "disagree": 0}, "on_each_pair's_order": {"agree": 0, "disagree": 0, "too_close_to_tell": 1}, "mean_difference": 0.12, "mean_absolute_difference_as_percent_of_the_mean_size": 11.2, "mean_absolute_difference_in_changes_between_members_as_percent_of_their_mean_size": null}, "RPBE against r²SCAN": {"on_each_member's_sign": {"agree": 2, "disagree": 0}, "on_each_pair's_order": {"agree": 0, "disagree": 0, "too_close_to_tell": 1}, "mean_difference": 0.085, "mean_absolute_difference_as_percent_of_the_mean_size": 7.9, "mean_absolute_difference_in_changes_between_members_as_percent_of_their_mean_size": null}}}, {"quantity": "the adsorption energy over half a molecule, in eV", "methods_and_checks": ["Plane-wave DFT in VASP, for perfect, free-standing cuts through the crystal, relaxed in r²SCAN, and scaled to each other method's lattice. The cover has one atom in each repeat of the bare film, or 9.8 per nm². It's perfectly ordered, so it changes the bands but scatters nothing. Its atoms lie 2.7 Å apart, in rows that are 3.8 Å apart and run at 0° to [1-10] and 90° to [001]. Sizes are nominal. The ballistic conductance counts the open channels at 300 K, and isn't a resistivity. It hasn't been checked against measurements."], "members": [{"member": "0.67 nm, of Rh5N", "note": "It has moments in r²SCAN, unlike the bulk in these runs. r²SCAN tends to overestimate a metal's moments, so they may be too large or spurious. The methods differ by over half on the largest moment, which is part of their spread.", "r²SCAN": -0.05, "PBEsol": -0.3, "RPBE": 0.3}, {"member": "1.21 nm, of Rh9N", "note": "It has moments in r²SCAN, unlike the bulk in these runs. r²SCAN tends to overestimate a metal's moments, so they may be too large or spurious. The methods differ by over half on the largest moment, which is part of their spread.", "r²SCAN": -0.05, "PBEsol": -0.29, "RPBE": 0.32}], "agreement": {"margin": 0.03, "all methods": {"on_each_member's_sign": {"agree": 0, "disagree": 2}, "on_each_pair's_order": {"agree": 0, "disagree": 0, "too_close_to_tell": 1}}, "PBEsol against r²SCAN": {"on_each_member's_sign": {"agree": 2, "disagree": 0}, "on_each_pair's_order": {"agree": 0, "disagree": 0, "too_close_to_tell": 1}, "mean_difference": -0.245, "mean_absolute_difference_as_percent_of_the_mean_size": 490.0, "mean_absolute_difference_in_changes_between_members_as_percent_of_their_mean_size": null}, "RPBE against r²SCAN": {"on_each_member's_sign": {"agree": 0, "disagree": 2}, "on_each_pair's_order": {"agree": 0, "disagree": 0, "too_close_to_tell": 1}, "mean_difference": 0.36, "mean_absolute_difference_as_percent_of_the_mean_size": 720.0, "mean_absolute_difference_in_changes_between_members_as_percent_of_their_mean_size": null}}}]}